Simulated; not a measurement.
{"material": "Pmmn Ag₃Sn(001) on P-42₁m BaTe₃(101)", "family": "metals on semiconductors and insulators", "design": {"substrate": "BaTe3", "film": "Ag3Sn", "fit": 1}, "method": "One abrupt interface between two stoichiometric slabs in vacuum, at 0 K, with the film strained to the substrate. Indices are on the axes of each space group's standard setting. Each crystal was relaxed beforehand in r²SCAN+rVV10 in VASP. The learned potential PET-MAD ranked its faces and endings, and with D3 chose the arrangement, and but for magnetic metals and some other magnets set the film's thinning and inner displacements and each slab's far face, which DFT holds as they are. r²SCAN+rVV10 in our DFT code (PAW, 480 eV, dipole correction) relaxed up to 6 Å on each side of the interface, and the same atoms of each slab alone, for up to three pairs of endings. The values are those of the pair with the highest work of separation less the cost of its two cuts, which is the potential's less what the bare slabs gain in DFT. Band edges are those of the unstrained bulk crystals in HSE06, plus any spin–orbit shift from r²SCAN in VASP, lined up by the atoms' potentials in each slab's middle, and followed to the interface along any field there.", "check_against_measurements": {"summary": "The barriers were compared with published measurements on 249 pairs, whatever face was measured and with a pair's two barriers related by its measured gap, and were 0.45 eV off for electrons and 0.53 for holes (root mean square), with the largest misses on wide gaps. Their differences between two substrates under one metal beat predicting none, though for electrons only narrowly without the gaps of over 5 eV, but those between two metals on one substrate didn't: they were 0.44 eV off against 0.38, though 70% of those measured at 0.2 eV or more had the right sign. The works were compared with those of 62 pairs, mostly from liquid drops on ceramics or glass and then raised by 28% (the median by which the solid metals' calculated surface energies exceed their liquids' measured surface tensions), and were 0.76 J/m² too high on average, most of all on nitrides, SiC and diamond, and their differences were worse than predicting none (1.04 against 0.54 J/m²). The dipole is unchecked. Where two metals' barriers were calculated to differ by 0.65 eV or more, the measured difference was typically a third of that, so a ranking of metals is the calculation's, and may not hold in real contacts. The 25 electron barriers that were calculated at 0.6 eV or less, with 1.5 eV or more for holes, were 0.5 eV too low on average. About a fifth of the library was added after this comparison: most of its magnets, ordered alloys and semimetals, every crystal of over 24 atoms, and those with Pr, Nd or a noble gas. Eleven electron barriers with those metals, seven of them Cr's, were then 0.77 eV off, or 0.43 without Cr on BN, which was 2.2 eV too low. Three more were stopped unfinished.", "properties": {"electron barrier": {"bar": "missed, with an error in a change of substrate of 0.63 eV, against a bar of 0.40 and 1.31 for predicting no change", "least_change_taken_as_resolved": "0.65 eV"}, "hole barrier": {"bar": "missed, with an error in a change of substrate of 0.80 eV, against a bar of 0.40 and 1.71 for predicting no change", "least_change_taken_as_resolved": "0.8 eV"}}, "failed": {"a barrier's change between two metals on one substrate": "an error of 0.44 eV, against a bar of 0.40 and 0.38 for predicting no change", "work of separation": "an error in a change of 1.04 J/m², against a bar of 0.45 and 0.54 for predicting no change"}}, "known_limit": "Against measurements of liquid metals on crystals with a gap, this method's works of separation did worse than predicting no change. They are those of ideal, clean faces, and can be many times the measured ones, above all on diamond, SiC and nitrides.", "warnings": ["Nothing tests how far the two crystals would react in time, or whether this interface could be grown. Other faces, endings or oxygen contents can give very different values."], "caution": "Some of these results are doubtful; see the notes after them.", "substrate": {"formula": "BaTe3", "space_group": "P-42_1m", "lattice_lengths_A": [7.971, 7.971, 4.426], "face": "(101)", "cells_in_the_ending": 1, "outer_planes_before_relaxing": "Te, Ba at 0.8 Å, Te at 1.2 Å, Te at 1.6 Å", "on_the_relaxed_bare_face": "each element's outermost atom lies at a depth of 0.0 Å for Te and 1.1 Å for Ba", "hse06_gap_eV": 1.38, "r2scan_rvv10_gap_without_spin_orbit_coupling_eV": 1.07, "spin_orbit_coupling_included": true, "bare_ionisation_energy_eV": 5.09, "bare_electron_affinity_eV": 3.71}, "film": {"formula": "Ag3Sn", "space_group": "Pmmn", "lattice_lengths_A": [4.764, 6.022, 5.165], "face": "(001)", "cells_in_the_ending": 1, "outer_planes_before_relaxing": "AgSn, Ag₂ at 0.9 Å, Ag₂ at 2.6 Å", "on_the_relaxed_bare_face": "each element's outermost atom lies at a depth of 0.0 Å for Sn and 0.2 Å for Ag", "note": "The lattice lengths are the unstrained crystal's, and the bare levels the strained film's.", "bare_work_function_eV": 4.39}, "fit": "5 cells of Ag₃Sn(001) on 2 of BaTe₃(101), with [110] along [010], in 145.3 Å² and 216 atoms; the film is strained by +4.2% and −2.8% in the plane and −0.5% along its normal", "values": {"electron_barrier_eV": 0.36, "hole_barrier_eV": 1.02, "work_of_separation_J_per_m2": 0.8, "shortest_distance_across_A": 2.72, "interface_dipole_eV": 0.32}, "standard_errors": {}, "definitions": {"electron_barrier_eV": "The substrate's conduction edge less the Fermi level.", "hole_barrier_eV": "The Fermi level less the substrate's valence edge.", "work_of_separation_J_per_m2": "The energy to part the interface into two relaxed slabs, with the film still strained.", "shortest_distance_across_A": "The shortest distance between an atom of the substrate and one of the film.", "interface_dipole_eV": "How far joining raises the film's levels against the substrate's, from where a common vacuum level puts them."}, "search": ["the learned potential PET-MAD, with D3's dispersion, relaxed 32 placings, and has a work of separation of 0.83 J/m² for this one", "BaTe₃ ends, before relaxing and in one cell of its face, in Te, Ba at 0.8 Å, Te at 1.2 Å, Te at 1.6 Å", "Ag₃Sn ends, before relaxing and in one cell of its face, in AgSn, Ag₂ at 0.9 Å, Ag₂ at 2.6 Å"], "other_endings": [], "bonding": "shortest distance across 2.72 Å (Ag–Te, the film's atom first); contacts within 1.17 times their covalent radii and 0.7 Å of both atoms' shortest: Ag–Te 8.9 per nm² at 2.72–3.13 Å, Sn–Te 2.8 per nm² at 2.93–3.14 Å, Ag–Ba 3.4 per nm² at 3.29–4.09 Å, Sn–Ba 0.7 per nm² at 3.61 Å", "structure": {"cell_A": [[7.971, 0.0, 0.0], [0.0, 18.235, 0.0], [0.0, 0.0, 51.84]], "symbols": "Te Ba Te Te Te Te Ba Te Te Ba Te Te Te Te Ba Te Te Ba Te Te Te Te Ba Te Te Ba Te Te Te Te Ba Te Te Ba Te Te Te Te Ba Te Te Ba Te Te Te Te Ba Te Te Ba Te Te Te Te Ba Te Te Ba Te Te Te Te Ba Te Te Ba Te Te Te Te Ba Te Te Ba Te Te Te Te Ba Te Te Ba Te Te Te Te Ba Te Te Ba Te Te Te Te Ba Te Sn Ag Ag Ag Ag Ag Ag Sn Sn Ag Ag Ag Ag Ag Ag Sn Sn Ag Ag Ag Ag Ag Ag Sn Sn Ag Ag Ag Ag Ag Ag Sn Sn Ag Ag Ag Ag Ag Ag Sn Sn Ag Ag Ag Ag Ag Ag Sn Sn Ag Ag Ag Ag Ag Ag Sn Sn Ag Ag Ag Ag Ag Ag Sn Sn Ag Ag Ag Ag Ag Ag Sn Sn Ag Ag Ag Ag Ag Ag Sn Sn Ag Ag Ag Ag Ag Ag Sn Sn Ag Ag Ag Ag Ag Ag Sn Sn Ag Ag Ag Ag Ag Ag Sn Sn Ag Ag Ag Ag Ag Ag Sn Sn Ag Ag Ag Ag Ag Ag Sn", "substrate_atoms": 96, "positions_from_the_learned_potential_A": [[5.62, 1.04, 6.78], [4.07, 7.28, 7.96], [0.13, 6.87, 8.26], [2.45, 4.04, 8.32], [6.36, 4.74, 8.74], [4.15, 1.9, 8.97], [7.95, 1.72, 9.51], [1.68, 7.64, 10.46], [5.69, 8.21, 10.84], [3.98, 5.02, 11.52], [0.01, 4.83, 11.99], [2.38, 1.94, 12.3], [6.37, 2.65, 12.66], [3.99, 8.86, 12.98], [0.0, 8.6, 13.45], [1.6, 5.44, 14.21], [5.59, 6.11, 14.62], [3.99, 2.96, 15.38], [0.0, 2.7, 15.85], [2.38, 8.91, 16.17], [6.37, 0.5, 16.53], [3.99, 6.71, 16.85], [0.0, 6.45, 17.32], [1.6, 3.3, 18.08], [5.59, 3.97, 18.49], [3.99, 0.81, 19.25], [0.0, 0.55, 19.72], [2.38, 6.76, 20.04], [6.37, 7.46, 20.4], [3.99, 4.56, 20.72], [0.0, 4.3, 21.19], [1.6, 1.15, 21.95], [5.59, 1.82, 22.36], [3.99, 7.78, 23.12], [0.0, 7.52, 23.59], [2.38, 4.62, 23.91], [6.41, 5.29, 24.25], [3.97, 2.4, 24.57], [0.01, 2.12, 25.03], [1.72, 8.23, 25.74], [5.67, 8.78, 26.38], [4.05, 5.51, 26.8], [0.34, 5.16, 28.23], [2.17, 2.77, 27.95], [6.23, 2.88, 28.27], [4.28, 0.74, 28.38], [0.03, 18.12, 28.59], [4.31, 5.54, 30.1], [5.62, 10.15, 6.78], [4.07, 16.4, 7.96], [0.13, 15.99, 8.26], [2.45, 13.16, 8.32], [6.36, 13.86, 8.74], [4.15, 11.02, 8.97], [7.95, 10.84, 9.51], [1.68, 16.75, 10.46], [5.69, 17.32, 10.84], [3.98, 14.14, 11.52], [0.01, 13.95, 11.99], [2.38, 11.06, 12.3], [6.37, 11.76, 12.66], [3.99, 17.97, 12.98], [0.0, 17.71, 13.45], [1.6, 14.56, 14.21], [5.59, 15.23, 14.62], [3.99, 12.08, 15.38], [0.0, 11.82, 15.85], [2.38, 18.03, 16.17], [6.37, 9.61, 16.53], [3.99, 15.83, 16.85], [0.0, 15.56, 17.32], [1.6, 12.41, 18.08], [5.59, 13.08, 18.49], [3.99, 9.93, 19.25], [0.0, 9.67, 19.72], [2.38, 15.88, 20.04], [6.37, 16.58, 20.4], [3.99, 13.68, 20.72], [0.0, 13.42, 21.19], [1.6, 10.26, 21.95], [5.59, 10.93, 22.36], [3.99, 16.9, 23.12], [0.0, 16.64, 23.59], [2.38, 13.73, 23.91], [6.34, 14.43, 24.13], [4.0, 11.55, 24.59], [7.95, 11.34, 25.05], [1.71, 17.15, 25.79], [5.61, 17.74, 26.14], [4.15, 14.52, 26.95], [7.73, 13.88, 27.85], [1.93, 11.84, 28.09], [5.99, 12.39, 29.57], [3.8, 9.35, 28.44], [0.26, 8.6, 28.76], [2.7, 16.05, 29.84], [4.33, 5.16, 45.06], [6.73, 6.99, 44.83], [3.93, 7.87, 44.16], [6.34, 9.76, 44.15], [5.51, 6.05, 42.44], [7.94, 7.92, 42.44], [2.74, 6.99, 41.61], [5.13, 8.81, 41.57], [4.34, 5.16, 39.87], [6.73, 6.99, 39.85], [3.94, 7.89, 38.98], [6.34, 9.72, 38.98], [5.54, 6.08, 37.33], [7.92, 7.89, 37.33], [2.74, 6.99, 36.46], [5.14, 8.81, 36.44], [4.34, 5.18, 34.73], [6.75, 6.99, 34.76], [3.94, 7.91, 33.86], [6.3, 9.71, 33.9], [5.77, 6.16, 32.31], [7.94, 7.95, 32.21], [2.53, 7.08, 31.45], [5.03, 8.84, 31.24], [7.52, 1.52, 45.06], [1.94, 3.34, 44.83], [7.11, 4.22, 44.16], [1.56, 6.11, 44.15], [0.73, 2.41, 42.44], [3.15, 4.28, 42.44], [5.93, 3.34, 41.61], [0.35, 5.17, 41.57], [7.53, 1.52, 39.87], [1.95, 3.34, 39.85], [7.12, 4.25, 38.98], [1.56, 6.08, 38.98], [0.76, 2.43, 37.33], [3.14, 4.25, 37.33], [5.93, 3.34, 36.46], [0.35, 5.16, 36.44], [7.56, 1.53, 34.75], [1.96, 3.35, 34.7], [7.16, 4.22, 33.83], [1.53, 6.07, 33.94], [0.75, 2.4, 32.07], [3.0, 4.21, 32.2], [6.01, 3.28, 31.24], [0.37, 5.17, 31.18], [5.93, 12.46, 45.06], [0.35, 14.29, 44.83], [5.52, 15.16, 44.16], [7.93, 17.05, 44.15], [7.1, 13.35, 42.44], [1.56, 15.22, 42.44], [4.34, 14.28, 41.61], [6.73, 16.11, 41.57], [5.93, 12.46, 39.87], [0.35, 14.28, 39.85], [5.53, 15.19, 38.98], [7.93, 17.02, 38.98], [7.13, 13.37, 37.33], [1.54, 15.19, 37.33], [4.34, 14.28, 36.46], [6.73, 16.1, 36.44], [5.9, 12.44, 34.74], [0.32, 14.25, 34.67], [5.51, 15.18, 33.84], [7.91, 16.99, 33.93], [7.04, 13.38, 32.14], [1.4, 14.99, 32.14], [4.32, 14.2, 31.33], [6.72, 16.13, 31.33], [2.74, 16.1, 45.06], [5.13, 17.93, 44.83], [2.33, 0.57, 44.16], [4.75, 2.46, 44.15], [3.91, 16.99, 42.44], [6.34, 0.63, 42.44], [1.15, 17.93, 41.61], [3.54, 1.52, 41.57], [2.74, 16.1, 39.87], [5.14, 17.93, 39.85], [2.34, 0.6, 38.98], [4.74, 2.43, 38.98], [3.94, 17.02, 37.33], [6.33, 0.6, 37.33], [1.15, 17.93, 36.46], [3.54, 1.52, 36.44], [2.72, 16.09, 34.71], [5.16, 17.94, 34.68], [2.44, 0.64, 33.94], [4.8, 2.47, 33.81], [4.07, 17.05, 32.18], [6.42, 0.61, 32.17], [1.28, 17.87, 31.62], [3.56, 1.54, 31.32], [1.15, 8.81, 45.06], [3.54, 10.64, 44.83], [0.74, 11.51, 44.16], [3.15, 13.41, 44.15], [2.32, 9.7, 42.44], [4.75, 11.57, 42.44], [7.53, 10.64, 41.61], [1.94, 12.46, 41.57], [1.15, 8.81, 39.87], [3.54, 10.63, 39.85], [0.75, 11.54, 38.98], [3.15, 13.37, 38.98], [2.35, 9.72, 37.33], [4.73, 11.54, 37.33], [7.53, 10.63, 36.46], [1.95, 12.46, 36.44], [1.15, 8.82, 34.76], [3.5, 10.63, 34.74], [0.71, 11.55, 33.88], [3.12, 13.38, 33.88], [2.27, 9.74, 32.15], [4.59, 11.5, 32.25], [7.43, 10.66, 31.44], [1.95, 12.33, 31.2]], "relaxed_positions_A": [[5.62, 1.04, 6.78], [4.07, 7.28, 7.96], [0.13, 6.87, 8.26], [2.45, 4.04, 8.32], [6.36, 4.74, 8.74], [4.15, 1.9, 8.97], [7.95, 1.72, 9.51], [1.68, 7.64, 10.46], [5.69, 8.21, 10.84], [3.98, 5.02, 11.52], [0.01, 4.83, 11.99], [2.38, 1.94, 12.3], [6.37, 2.65, 12.66], [3.99, 8.86, 12.98], [0.0, 8.6, 13.45], [1.6, 5.44, 14.21], [5.59, 6.11, 14.62], [3.99, 2.96, 15.38], [0.0, 2.7, 15.85], [2.38, 8.91, 16.17], [6.37, 0.5, 16.53], [3.99, 6.71, 16.85], [0.0, 6.45, 17.32], [1.6, 3.3, 18.08], [5.59, 3.97, 18.49], [3.99, 0.81, 19.25], [0.0, 0.55, 19.72], [2.38, 6.76, 20.04], [6.37, 7.46, 20.4], [3.99, 4.56, 20.72], [0.0, 4.3, 21.19], [1.6, 1.15, 21.95], [5.59, 1.82, 22.36], [3.99, 7.78, 23.12], [0.0, 7.52, 23.59], [2.38, 4.62, 23.91], [6.42, 5.31, 24.27], [3.96, 2.4, 24.58], [-0.02, 2.09, 25.05], [1.69, 8.23, 25.73], [5.6, 8.79, 26.4], [4.0, 5.54, 26.82], [0.45, 5.21, 28.31], [2.16, 2.73, 27.94], [6.24, 2.85, 28.3], [4.31, 0.73, 28.46], [0.02, 18.09, 28.62], [4.33, 5.44, 30.1], [5.62, 10.15, 6.78], [4.07, 16.4, 7.96], [0.13, 15.99, 8.26], [2.45, 13.16, 8.32], [6.36, 13.86, 8.74], [4.15, 11.02, 8.97], [7.95, 10.84, 9.51], [1.68, 16.75, 10.46], [5.69, 17.32, 10.84], [3.98, 14.14, 11.52], [0.01, 13.95, 11.99], [2.38, 11.06, 12.3], [6.37, 11.76, 12.66], [3.99, 17.97, 12.98], [0.0, 17.71, 13.45], [1.6, 14.56, 14.21], [5.59, 15.23, 14.62], [3.99, 12.08, 15.38], [0.0, 11.82, 15.85], [2.38, 18.03, 16.17], [6.37, 9.61, 16.53], [3.99, 15.83, 16.85], [0.0, 15.56, 17.32], [1.6, 12.41, 18.08], [5.59, 13.08, 18.49], [3.99, 9.93, 19.25], [0.0, 9.67, 19.72], [2.38, 15.88, 20.04], [6.37, 16.58, 20.4], [3.99, 13.68, 20.72], [0.0, 13.42, 21.19], [1.6, 10.26, 21.95], [5.59, 10.93, 22.36], [3.99, 16.9, 23.12], [0.0, 16.64, 23.59], [2.38, 13.73, 23.91], [6.34, 14.44, 24.11], [3.99, 11.54, 24.58], [7.93, 11.34, 25.09], [1.69, 17.14, 25.77], [5.58, 17.69, 26.17], [4.16, 14.49, 26.95], [7.76, 13.86, 27.88], [1.94, 11.83, 28.18], [5.97, 12.37, 29.56], [3.82, 9.22, 28.57], [0.19, 8.62, 28.78], [2.75, 16.07, 29.77], [4.35, 5.16, 45.09], [6.74, 6.99, 44.86], [3.94, 7.87, 44.19], [6.35, 9.76, 44.19], [5.52, 6.05, 42.47], [7.95, 7.92, 42.47], [2.76, 6.99, 41.65], [5.15, 8.81, 41.6], [4.35, 5.16, 39.91], [6.74, 6.99, 39.88], [3.95, 7.89, 39.02], [6.35, 9.72, 39.02], [5.55, 6.08, 37.36], [7.93, 7.89, 37.36], [2.76, 6.99, 36.49], [5.15, 8.81, 36.47], [4.35, 5.16, 34.74], [6.75, 6.98, 34.77], [3.92, 7.9, 33.9], [6.3, 9.72, 33.93], [5.77, 6.14, 32.3], [7.94, 7.93, 32.2], [2.57, 7.08, 31.43], [5.04, 8.85, 31.39], [7.54, 1.52, 45.09], [1.96, 3.34, 44.86], [7.13, 4.22, 44.19], [1.57, 6.11, 44.19], [0.74, 2.41, 42.47], [3.17, 4.28, 42.47], [5.95, 3.34, 41.65], [0.36, 5.17, 41.6], [7.54, 1.52, 39.91], [1.96, 3.34, 39.88], [7.14, 4.25, 39.02], [1.57, 6.08, 39.02], [0.77, 2.43, 37.36], [3.15, 4.25, 37.36], [5.95, 3.34, 36.49], [0.37, 5.16, 36.47], [7.57, 1.53, 34.75], [1.97, 3.35, 34.71], [7.17, 4.22, 33.85], [1.54, 6.08, 33.94], [0.75, 2.4, 32.1], [3.0, 4.19, 32.2], [6.02, 3.27, 31.23], [0.4, 5.15, 31.24], [5.94, 12.46, 45.09], [0.36, 14.29, 44.86], [5.53, 15.16, 44.19], [7.95, 17.05, 44.19], [7.12, 13.35, 42.47], [1.57, 15.22, 42.47], [4.35, 14.28, 41.65], [6.74, 16.11, 41.6], [5.95, 12.46, 39.91], [0.37, 14.28, 39.88], [5.54, 15.19, 39.02], [7.95, 17.02, 39.02], [7.15, 13.37, 37.36], [1.56, 15.19, 37.36], [4.35, 14.28, 36.49], [6.74, 16.1, 36.47], [5.94, 12.44, 34.71], [0.36, 14.25, 34.69], [5.53, 15.16, 33.86], [7.92, 16.98, 33.94], [7.1, 13.4, 32.14], [1.46, 15.03, 32.15], [4.36, 14.23, 31.3], [6.74, 16.17, 31.41], [2.75, 16.1, 45.09], [5.15, 17.93, 44.86], [2.35, 0.57, 44.19], [4.76, 2.46, 44.19], [3.93, 16.99, 42.47], [6.36, 0.63, 42.47], [1.16, 17.93, 41.65], [3.55, 1.52, 41.6], [2.76, 16.1, 39.91], [5.15, 17.93, 39.88], [2.36, 0.6, 39.02], [4.76, 2.43, 39.02], [3.96, 17.02, 37.36], [6.34, 0.6, 37.36], [1.16, 17.93, 36.49], [3.56, 1.52, 36.47], [2.73, 16.09, 34.73], [5.17, 17.93, 34.72], [2.45, 0.63, 33.98], [4.82, 2.48, 33.81], [4.07, 17.03, 32.22], [6.41, 0.62, 32.2], [1.29, 17.88, 31.65], [3.54, 1.52, 31.39], [1.16, 8.81, 45.09], [3.55, 10.64, 44.86], [0.75, 11.51, 44.19], [3.17, 13.41, 44.19], [2.33, 9.7, 42.47], [4.76, 11.57, 42.47], [7.54, 10.64, 41.65], [1.96, 12.46, 41.6], [1.16, 8.81, 39.91], [3.56, 10.63, 39.88], [0.76, 11.54, 39.02], [3.16, 13.37, 39.02], [2.36, 9.72, 37.36], [4.75, 11.54, 37.36], [7.54, 10.63, 36.49], [1.96, 12.46, 36.47], [1.15, 8.82, 34.76], [3.5, 10.63, 34.74], [0.74, 11.55, 33.89], [3.16, 13.4, 33.89], [2.25, 9.72, 32.14], [4.58, 11.54, 32.24], [7.44, 10.67, 31.48], [1.95, 12.36, 31.26]], "largest_force_eV_per_A": 0.024}, "notes_on_the_results": {"warnings": ["The joined cell has rearranged, moving an atom of Te in BaTe₃ by 2.8 Å, and another search could end elsewhere.", "The crystals have begun to react or mix, and the values include that. These atoms have lost at least half of their shortest bonds to their own crystal, and are bonded to the other: 1 Te of BaTe₃ (from Te to Ag)."]}, "run_times": ["structure search with the learned potential PET-MAD and D3 (216 atoms): 289 s on 16 vCPUs (Intel Xeon).", "r²SCAN+rVV10 potentials and edges of a bulk crystal in our DFT code (8 atoms): 6 s on 16 vCPUs (AMD EPYC).", "HSE06 band edges of a bulk crystal in our DFT code (8 atoms): 32 s on 16 vCPUs (Intel Xeon).", "r²SCAN+rVV10 relaxation of a slab in our DFT code, 3 runs (96 to 216 atoms): 219 to 1,578 s each on 16 vCPUs (Intel Xeon).", "r²SCAN+rVV10 single point of a slab in our DFT code (216 atoms): 398 s on 60 vCPUs (AMD EPYC).", "r²SCAN+rVV10 single point of a slab in our DFT code, 2 runs (96 to 120 atoms): 235 to 337 s each on 16 vCPUs (Intel Xeon)."]}